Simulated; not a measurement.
{"formula": "Bi3AlMo2O12", "space_group": "C2/c", "property": "Bader charges", "method": {"name": "r²SCAN, with Bader's analysis of the density", "program": "our DFT code", "known_error": "In our tests on over 100 crystals, our DFT code's and VASP's mean charges of an element differed by 0.01 e in the median, and by about 0.3 e at most, in perchlorates, where our DFT code's match a calculation with all the electrons."}, "notes": ["Sites are numbered by element in the order of the structure's list, and are given only where an element's atoms differ by 0.05 e or more.", "A Bader charge is not an oxidation state: in a salt it's usually smaller, and in an alloy it also counts how the atoms share the space.", "Our own script averages the atoms' charges, and gives any maximum of the density on a bond between two like atoms of a non-metal or metalloid to those atoms.", "The values leave out spin–orbit coupling.", "The remaining notes are on the crystal's structure and ground state.", "With spin–orbit coupling a gap in r²SCAN is usually too narrow, so it needn't be nearer the real one than the gap without."], "caution": "The crystal's structure or ground state is in some doubt; see the notes after the results.", "values": {"mean_charges_e": {"Bi": 2.08, "Al": 2.56, "Mo": 2.74, "O": -1.19}, "charges_of_unlike_sites_e": {"O1": -1.43, "O2": -1.43, "O3": -1.04, "O4": -1.13, "O5": -1.03, "O6": -1.08}, "mean_basin_volumes_Å3": {"Bi": 17.2, "Al": 3.7, "Mo": 9.9, "O": 14.1}}, "structure": {"cell": {"a": 16.849, "b": 11.672, "c": 5.211, "beta": 107.73}, "sites": [["Bi", "4e", 0, 0.1527, 0.25], ["Bi", "8f", 0.1467, 0.3887, 0.3993], ["Al", "4e", 0, 0.6252, 0.25], ["Mo", "8f", 0.1702, 0.1278, 0.9278], ["O", "8f", 0.0461, 0.2965, 0.535], ["O", "8f", 0.0833, 0.4524, 0.9801], ["O", "8f", 0.0926, 0.0471, 0.6964], ["O", "8f", 0.1169, 0.2072, 0.1269], ["O", "8f", 0.2173, 0.2132, 0.7387], ["O", "8f", 0.2493, 0.0413, 0.1463]], "relaxed_in": "r²SCAN", "starting_structure": "a guess, made by putting other elements into another crystal's structure, and relaxing or resizing it with learned potentials"}, "ground_state": {"method": "r²SCAN", "program": "our DFT code", "energy_above_hull_meV_per_atom": 1, "magnetic_order": "none"}, "notes_on_the_results": {"notes": ["The remaining notes are on the crystal's structure and ground state.", "The ground state's band edges weren't searched for again with spin–orbit coupling, so its gap with that may be too wide.", "Without spin–orbit coupling, a wide gap in r²SCAN of an oxide of Bi is typically within about 10% of the measured edge of absorption."]}, "run_times": {"this_property": ["Our DFT code, r²SCAN single point with Bader charges (36 atoms, 105 k-points): 31 s on 16 vCPUs (AMD EPYC)."]}}